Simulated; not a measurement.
{"series": "Covers on the 2.99 nm (0001) film of Ru (hcp)", "what_changes": "the element on its upper face, at 7.9 atoms per nm²", "about": "These values are gathered from the members' own records, and the series may have further members that aren't given here. A pair of members is compared in the methods that have both. The methods disagree on it if two put it in opposite orders, each by more than any stated margin, and it's otherwise too close to tell if one is within that margin. Signs are counted likewise. A percentage is null where the mean size is within the margin. Agreement between methods doesn't show that they're right.", "quantities": [{"quantity": "the change in the ballistic conductance along [11-20], in % of the bare film's", "methods_and_checks": ["Plane-wave DFT in VASP, for perfect, free-standing cuts through the crystal, relaxed in r²SCAN, and scaled to each other method's lattice. The cover has one atom in every 2 repeats of the bare film, or 7.9 per nm². It's perfectly ordered, so it changes the bands but scatters nothing. Its atoms lie 2.7 Å apart, in rows that are 4.7 Å apart and run at 60° to [11-20] and 30° to [1-100]. Sizes are nominal. The ballistic conductance counts the open channels at 300 K, and isn't a resistivity. It hasn't been checked against measurements."], "members": [{"member": "F", "r²SCAN": -10.0, "PBEsol": -10.0, "RPBE": -10.0}, {"member": "H", "r²SCAN": -7.0, "PBEsol": -7.0, "RPBE": -7.0}, {"member": "N", "r²SCAN": -15.0, "PBEsol": -15.0, "RPBE": -15.0}, {"member": "O", "r²SCAN": -15.0, "PBEsol": -14.0, "RPBE": -14.0}], "agreement": {"margin": 3.0, "all methods": {"on_each_member's_sign": {"agree": 4, "disagree": 0}, "on_each_pair's_order": {"agree": 4, "disagree": 0, "too_close_to_tell": 2}}, "PBEsol against r²SCAN": {"on_each_member's_sign": {"agree": 4, "disagree": 0}, "on_each_pair's_order": {"agree": 4, "disagree": 0, "too_close_to_tell": 2}, "mean_difference": 0.25, "mean_absolute_difference_as_percent_of_the_mean_size": 2.1, "mean_absolute_difference_in_changes_between_members_as_percent_of_their_mean_size": 10.3}, "RPBE against r²SCAN": {"on_each_member's_sign": {"agree": 4, "disagree": 0}, "on_each_pair's_order": {"agree": 4, "disagree": 0, "too_close_to_tell": 2}, "mean_difference": 0.25, "mean_absolute_difference_as_percent_of_the_mean_size": 2.1, "mean_absolute_difference_in_changes_between_members_as_percent_of_their_mean_size": 10.3}}}, {"quantity": "the change in the ballistic conductance along [1-100], in % of the bare film's", "methods_and_checks": ["Plane-wave DFT in VASP, for perfect, free-standing cuts through the crystal, relaxed in r²SCAN, and scaled to each other method's lattice. The cover has one atom in every 2 repeats of the bare film, or 7.9 per nm². It's perfectly ordered, so it changes the bands but scatters nothing. Its atoms lie 2.7 Å apart, in rows that are 4.7 Å apart and run at 60° to [11-20] and 30° to [1-100]. Sizes are nominal. The ballistic conductance counts the open channels at 300 K, and isn't a resistivity. It hasn't been checked against measurements."], "members": [{"member": "F", "r²SCAN": -6.0, "PBEsol": -6.0, "RPBE": -6.0}, {"member": "H", "r²SCAN": -4.0, "PBEsol": -4.0, "RPBE": -4.0}, {"member": "N", "r²SCAN": -10.0, "PBEsol": -10.0, "RPBE": -10.0}, {"member": "O", "r²SCAN": -10.0, "PBEsol": -9.0, "RPBE": -9.0}], "agreement": {"margin": 3.0, "all methods": {"on_each_member's_sign": {"agree": 4, "disagree": 0}, "on_each_pair's_order": {"agree": 3, "disagree": 0, "too_close_to_tell": 3}}, "PBEsol against r²SCAN": {"on_each_member's_sign": {"agree": 4, "disagree": 0}, "on_each_pair's_order": {"agree": 3, "disagree": 0, "too_close_to_tell": 3}, "mean_difference": 0.25, "mean_absolute_difference_as_percent_of_the_mean_size": 3.3, "mean_absolute_difference_in_changes_between_members_as_percent_of_their_mean_size": 13.6}, "RPBE against r²SCAN": {"on_each_member's_sign": {"agree": 4, "disagree": 0}, "on_each_pair's_order": {"agree": 3, "disagree": 0, "too_close_to_tell": 3}, "mean_difference": 0.25, "mean_absolute_difference_as_percent_of_the_mean_size": 3.3, "mean_absolute_difference_in_changes_between_members_as_percent_of_their_mean_size": 13.6}}}]}